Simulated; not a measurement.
{"material": "Fm-3m ZrN(100) on F-43m AlAs(110)", "family": "metals on semiconductors and insulators", "design": {"substrate": "AlAs", "film": "ZrN", "fit": 1}, "method": "One abrupt interface between two stoichiometric slabs in vacuum, at 0 K, with the film strained to the substrate. Indices are on the axes of each space group's standard setting. Each crystal was relaxed beforehand in r²SCAN+rVV10 in VASP. The learned potential PET-MAD ranked its faces and endings, and with D3 chose the arrangement, and but for magnetic metals and some other magnets set the film's thinning and inner displacements and each slab's far face, which DFT holds as they are. r²SCAN+rVV10 in our DFT code (PAW, 480 eV, dipole correction) relaxed up to 6 Å on each side of the interface, and the same atoms of each slab alone, for up to three pairs of endings. The values are those of the pair with the highest work of separation less the cost of its two cuts, which is the potential's less what the bare slabs gain in DFT. Band edges are those of the unstrained bulk crystals in HSE06, plus any spin–orbit shift from r²SCAN in VASP, lined up by the atoms' potentials in each slab's middle, and followed to the interface along any field there.", "check_against_measurements": {"summary": "The barriers were compared with published measurements on 249 pairs, whatever face was measured and with a pair's two barriers related by its measured gap, and were 0.45 eV off for electrons and 0.53 for holes (root mean square), with the largest misses on wide gaps. Their differences between two substrates under one metal beat predicting none, though for electrons only narrowly without the gaps of over 5 eV, but those between two metals on one substrate didn't: they were 0.44 eV off against 0.38, though 70% of those measured at 0.2 eV or more had the right sign. The works were compared with those of 62 pairs, mostly from liquid drops on ceramics or glass and then raised by 28% (the median by which the solid metals' calculated surface energies exceed their liquids' measured surface tensions), and were 0.76 J/m² too high on average, most of all on nitrides, SiC and diamond, and their differences were worse than predicting none (1.04 against 0.54 J/m²). The dipole is unchecked. Where two metals' barriers were calculated to differ by 0.65 eV or more, the measured difference was typically a third of that, so a ranking of metals is the calculation's, and may not hold in real contacts. The 25 electron barriers that were calculated at 0.6 eV or less, with 1.5 eV or more for holes, were 0.5 eV too low on average. About a fifth of the library was added after this comparison: most of its magnets, ordered alloys and semimetals, every crystal of over 24 atoms, and those with Pr, Nd or a noble gas. Eleven electron barriers with those metals, seven of them Cr's, were then 0.77 eV off, or 0.43 without Cr on BN, which was 2.2 eV too low. Three more were stopped unfinished.", "properties": {"electron barrier": {"bar": "missed, with an error in a change of substrate of 0.63 eV, against a bar of 0.40 and 1.31 for predicting no change", "least_change_taken_as_resolved": "0.65 eV"}, "hole barrier": {"bar": "missed, with an error in a change of substrate of 0.80 eV, against a bar of 0.40 and 1.71 for predicting no change", "least_change_taken_as_resolved": "0.8 eV"}}, "failed": {"a barrier's change between two metals on one substrate": "an error of 0.44 eV, against a bar of 0.40 and 0.38 for predicting no change", "work of separation": "an error in a change of 1.04 J/m², against a bar of 0.45 and 0.54 for predicting no change"}}, "known_limit": "Against measurements of liquid metals on crystals with a gap, this method's works of separation did worse than predicting no change. They are those of ideal, clean faces, and can be many times the measured ones, above all on diamond, SiC and nitrides. Our DFT code often warns that a k-mesh, which is shifted off Γ, lacks the crystal's symmetry. For 107 bulk crystals with that warning, the HSE06 gaps were within 0.1 eV of VASP's. Its effect on the slabs is untested.", "warnings": ["Nothing tests how far the two crystals would react in time, or whether this interface could be grown. Other faces, endings or oxygen contents can give very different values."], "substrate": {"formula": "AlAs", "space_group": "F-43m", "lattice_lengths_A": [5.667, 5.667, 5.667], "face": "(110)", "cells_in_the_ending": 1, "outer_planes_before_relaxing": "AlAs, AlAs at 2.0 Å", "on_the_relaxed_bare_face": "each element's outermost atom lies at a depth of 0.0 Å for As and 0.7 Å for Al", "hse06_gap_eV": 1.98, "r2scan_rvv10_gap_without_spin_orbit_coupling_eV": 1.76, "spin_orbit_coupling_included": true, "bare_ionisation_energy_eV": 5.74, "bare_electron_affinity_eV": 3.76}, "film": {"formula": "ZrN", "space_group": "Fm-3m", "lattice_lengths_A": [4.58, 4.58, 4.58], "face": "(100)", "cells_in_the_ending": 1, "outer_planes_before_relaxing": "ZrN, ZrN at 2.3 Å", "on_the_relaxed_bare_face": "each element's outermost atom lies at a depth of 0.0 Å for N and 0.2 Å for Zr", "note": "The lattice lengths are the unstrained crystal's, and the bare levels the strained film's.", "bare_work_function_eV": 2.14}, "fit": "9 cells of ZrN(100) on 4 of AlAs(110), with [01-2] along [1-1-1], in 90.8 Å² and 180 atoms; the film is strained by +1.0% and −4.8% in the plane and +0.7% along its normal", "values": {"electron_barrier_eV": 0.86, "hole_barrier_eV": 1.12, "work_of_separation_J_per_m2": 1.3, "shortest_distance_across_A": 2.76, "interface_dipole_eV": -2.48}, "standard_errors": {}, "definitions": {"electron_barrier_eV": "The substrate's conduction edge less the Fermi level.", "hole_barrier_eV": "The Fermi level less the substrate's valence edge.", "work_of_separation_J_per_m2": "The energy to part the interface into two relaxed slabs, with the film still strained.", "shortest_distance_across_A": "The shortest distance between an atom of the substrate and one of the film.", "interface_dipole_eV": "How far joining raises the film's levels against the substrate's, from where a common vacuum level puts them."}, "search": ["the learned potential PET-MAD, with D3's dispersion, relaxed 32 placings, and has a work of separation of 1.06 J/m² for this one", "AlAs ends, before relaxing and in one cell of its face, in AlAs, AlAs at 2.0 Å", "ZrN ends, before relaxing and in one cell of its face, in ZrN, ZrN at 2.3 Å"], "other_endings": [], "bonding": "shortest distance across 2.76 Å (Zr–As, the film's atom first); contacts within 1.17 times their covalent radii and 0.7 Å of both atoms' shortest: Zr–As 6.6 per nm² at 2.76–3.10 Å, Zr–Al 5.5 per nm² at 2.90–3.38 Å", "structure": {"cell_A": [[8.015, 5.667, 0.0], [-8.015, 5.667, 0.0], [0.0, 0.0, 44.8]], "symbols": "Al As Al As Al As Al As Al As Al As Al As Al As Al As Al As Al As Al As Al As Al As Al As Al As Al As Al As Al As Al As Al As Al As Al As Al As Al As Al As Al As Al As Al As Al As Al As Al As Al As Al As Al As Al As Zr N Zr N Zr N Zr N Zr N Zr N Zr N Zr N Zr N Zr N Zr N Zr N Zr N Zr N Zr N Zr N Zr N Zr N Zr N Zr N Zr N Zr N Zr N Zr N Zr N Zr N Zr N Zr N Zr N Zr N Zr N Zr N Zr N Zr N Zr N Zr N Zr N Zr N Zr N Zr N Zr N Zr N Zr N Zr N Zr N Zr N Zr N Zr N Zr N Zr N Zr N Zr N Zr N Zr N", "substrate_atoms": 72, "positions_from_the_learned_potential_A": [[-4.01, 5.24, 7.74], [-2.01, 9.75, 7.06], [-2.0, 8.52, 9.19], [-4.01, 7.09, 9.3], [-4.01, 5.65, 11.3], [-2.0, 9.89, 11.26], [-2.0, 8.5, 13.29], [-4.01, 7.08, 13.29], [-4.01, 5.67, 15.29], [-2.0, 9.92, 15.29], [-2.0, 8.5, 17.29], [-4.01, 7.08, 17.29], [-4.0, 5.63, 19.24], [6.0, 4.25, 19.3], [-2.02, 8.49, 21.28], [-4.02, 7.08, 21.19], [-3.96, 5.88, 23.28], [-2.16, 9.7, 23.37], [-0.0, 10.91, 7.74], [2.0, 4.08, 7.06], [2.0, 2.85, 9.19], [-0.0, 1.43, 9.3], [0.0, 11.32, 11.3], [2.0, 4.22, 11.26], [2.0, 2.83, 13.29], [0.0, 1.42, 13.29], [0.0, 0.0, 15.29], [2.0, 4.25, 15.29], [2.0, 2.83, 17.29], [0.0, 1.42, 17.29], [-0.0, 11.32, 19.28], [1.99, 4.24, 19.31], [1.97, 2.74, 21.25], [-0.06, 1.36, 21.3], [7.96, 5.67, 23.35], [1.99, 4.09, 23.28], [-0.0, 5.24, 7.74], [2.0, 9.75, 7.06], [2.0, 8.52, 9.19], [-0.0, 7.09, 9.3], [0.0, 5.65, 11.3], [2.0, 9.89, 11.26], [2.0, 8.5, 13.29], [0.0, 7.08, 13.29], [-0.0, 5.67, 15.29], [-6.01, 4.25, 15.29], [2.0, 8.5, 17.29], [0.0, 7.08, 17.29], [0.01, 5.68, 19.27], [2.0, 9.9, 19.32], [2.11, 8.57, 21.38], [0.05, 7.17, 21.27], [-0.01, 5.3, 22.76], [1.96, 9.91, 23.44], [4.0, 5.24, 7.74], [-2.01, 4.08, 7.06], [-2.0, 2.85, 9.19], [4.01, 7.09, 9.3], [4.01, 5.65, 11.3], [-2.0, 4.22, 11.26], [-2.0, 2.83, 13.29], [4.01, 7.08, 13.29], [4.01, 5.67, 15.29], [-2.0, 4.25, 15.29], [-2.0, 2.83, 17.29], [4.01, 7.08, 17.29], [3.99, 5.67, 19.29], [-1.99, 4.25, 19.31], [-2.02, 2.82, 21.31], [4.01, 7.06, 21.31], [3.98, 5.67, 23.34], [-2.08, 4.23, 23.33], [-1.8, 1.41, 37.52], [6.66, 4.87, 37.74], [0.43, 1.73, 35.32], [-1.8, 1.41, 35.36], [-1.8, 1.41, 33.03], [-2.24, 3.62, 33.03], [0.43, 1.73, 30.73], [-1.8, 1.41, 30.73], [-1.8, 1.4, 28.43], [0.43, 1.72, 28.32], [0.41, 1.72, 26.04], [-1.83, 1.44, 26.17], [4.44, 4.56, 37.52], [-3.13, 8.02, 37.74], [6.66, 4.87, 35.32], [4.44, 4.56, 35.36], [4.44, 4.56, 33.03], [3.99, 6.76, 33.03], [6.66, 4.88, 30.73], [4.44, 4.56, 30.73], [4.44, 4.55, 28.42], [6.66, 4.88, 28.34], [6.64, 4.89, 25.91], [4.42, 4.52, 26.22], [2.65, 2.04, 37.52], [-4.91, 5.5, 37.74], [-3.13, 8.02, 35.32], [2.66, 2.04, 35.36], [2.66, 2.04, 33.03], [2.21, 4.25, 33.03], [-3.13, 8.02, 30.73], [2.66, 2.04, 30.73], [2.67, 2.04, 28.41], [-3.14, 8.02, 28.32], [-3.12, 8.02, 25.82], [2.63, 2.05, 26.17], [-4.47, 3.3, 37.52], [3.99, 6.76, 37.74], [-2.24, 3.61, 35.32], [-4.47, 3.3, 35.36], [-4.47, 3.3, 33.03], [-4.91, 5.5, 33.03], [-2.24, 3.62, 30.73], [-4.47, 3.3, 30.73], [-4.47, 3.3, 28.45], [-2.24, 3.62, 28.38], [-2.23, 3.62, 26.1], [-4.43, 3.29, 26.18], [1.76, 6.45, 37.52], [2.21, 4.24, 37.74], [3.99, 6.76, 35.32], [1.77, 6.45, 35.36], [1.77, 6.45, 33.03], [1.32, 8.65, 33.03], [3.99, 6.76, 30.73], [1.77, 6.45, 30.73], [1.78, 6.45, 28.44], [3.99, 6.75, 28.37], [3.98, 6.79, 26.09], [1.74, 6.47, 26.12], [-0.02, 3.93, 37.52], [0.43, 1.73, 37.74], [2.21, 4.24, 35.32], [-0.02, 3.93, 35.36], [-0.02, 3.93, 33.03], [-0.46, 6.13, 33.03], [2.21, 4.25, 30.73], [-0.02, 3.93, 30.73], [-0.01, 3.92, 28.45], [2.21, 4.24, 28.35], [2.21, 4.25, 26.04], [-0.01, 3.92, 26.18], [-7.14, 5.19, 37.52], [1.32, 8.65, 37.74], [-4.92, 5.5, 35.32], [-7.14, 5.19, 35.36], [-7.14, 5.19, 33.03], [0.43, 1.73, 33.03], [-4.91, 5.5, 30.73], [-7.14, 5.19, 30.73], [-7.15, 5.19, 28.44], [-4.91, 5.51, 28.34], [-4.93, 5.51, 25.97], [-7.13, 5.18, 26.26], [-0.91, 8.34, 37.52], [-0.46, 6.13, 37.74], [1.32, 8.65, 35.32], [-0.91, 8.34, 35.36], [-0.91, 8.34, 33.03], [6.66, 4.88, 33.03], [1.32, 8.65, 30.73], [-0.91, 8.34, 30.73], [-0.92, 8.36, 28.43], [1.32, 8.66, 28.34], [1.33, 8.67, 26.06], [-0.89, 8.33, 26.13], [-2.69, 5.82, 37.52], [-2.24, 3.61, 37.74], [-0.46, 6.13, 35.32], [-2.69, 5.82, 35.36], [-2.69, 5.82, 33.03], [-3.13, 8.02, 33.03], [-0.46, 6.13, 30.73], [-2.69, 5.82, 30.73], [-2.71, 5.84, 28.44], [-0.46, 6.14, 28.37], [-0.47, 6.13, 26.22], [-2.66, 5.82, 26.23]], "relaxed_positions_A": [[-4.01, 5.24, 7.74], [-2.01, 9.75, 7.06], [-2.0, 8.52, 9.19], [-4.01, 7.09, 9.3], [-4.01, 5.65, 11.3], [-2.0, 9.89, 11.26], [-2.0, 8.5, 13.29], [-4.01, 7.08, 13.29], [-4.01, 5.67, 15.29], [-2.0, 9.92, 15.29], [-2.0, 8.5, 17.29], [-4.01, 7.08, 17.29], [-4.01, 5.63, 19.26], [6.0, 4.25, 19.3], [-2.03, 8.5, 21.3], [-4.02, 7.09, 21.2], [-3.94, 5.89, 23.31], [-2.14, 9.68, 23.41], [-0.0, 10.91, 7.74], [2.0, 4.08, 7.06], [2.0, 2.85, 9.19], [-0.0, 1.43, 9.3], [0.0, 11.32, 11.3], [2.0, 4.22, 11.26], [2.0, 2.83, 13.29], [0.0, 1.42, 13.29], [0.0, 0.0, 15.29], [2.0, 4.25, 15.29], [2.0, 2.83, 17.29], [0.0, 1.42, 17.29], [-0.01, 11.32, 19.29], [2.0, 4.24, 19.3], [1.97, 2.77, 21.27], [-0.05, 1.37, 21.31], [7.96, 5.66, 23.37], [2.03, 4.13, 23.3], [-0.0, 5.24, 7.74], [2.0, 9.75, 7.06], [2.0, 8.52, 9.19], [-0.0, 7.09, 9.3], [0.0, 5.65, 11.3], [2.0, 9.89, 11.26], [2.0, 8.5, 13.29], [0.0, 7.08, 13.29], [0.0, 5.67, 15.29], [-6.01, 4.25, 15.29], [2.0, 8.5, 17.29], [0.0, 7.08, 17.29], [0.01, 5.68, 19.28], [2.0, 9.9, 19.32], [2.08, 8.57, 21.4], [0.04, 7.16, 21.27], [0.02, 5.33, 22.82], [1.99, 9.91, 23.47], [4.0, 5.24, 7.74], [-2.01, 4.08, 7.06], [-2.0, 2.85, 9.19], [4.01, 7.09, 9.3], [4.01, 5.65, 11.3], [-2.0, 4.22, 11.26], [-2.0, 2.83, 13.29], [4.01, 7.08, 13.29], [4.01, 5.67, 15.29], [-2.0, 4.25, 15.29], [-2.0, 2.83, 17.29], [4.01, 7.08, 17.29], [4.0, 5.68, 19.31], [-1.99, 4.25, 19.31], [-2.02, 2.82, 21.32], [4.01, 7.07, 21.32], [4.01, 5.7, 23.38], [-2.06, 4.25, 23.35], [-1.8, 1.4, 37.55], [6.66, 4.86, 37.76], [0.42, 1.72, 35.34], [-1.8, 1.4, 35.38], [-1.8, 1.4, 33.06], [-2.24, 3.61, 33.06], [0.43, 1.72, 30.75], [-1.8, 1.4, 30.75], [-1.81, 1.39, 28.46], [0.43, 1.71, 28.34], [0.4, 1.69, 26.05], [-1.83, 1.43, 26.2], [4.43, 4.55, 37.55], [-3.13, 8.01, 37.76], [6.66, 4.86, 35.34], [4.43, 4.55, 35.38], [4.43, 4.55, 33.06], [3.99, 6.75, 33.06], [6.66, 4.87, 30.75], [4.43, 4.55, 30.75], [4.44, 4.53, 28.44], [6.66, 4.87, 28.34], [6.65, 4.89, 25.94], [4.41, 4.51, 26.25], [2.65, 2.03, 37.55], [-4.92, 5.49, 37.76], [-3.14, 8.01, 35.34], [2.65, 2.03, 35.38], [2.65, 2.03, 33.06], [2.21, 4.24, 33.06], [-3.14, 8.01, 30.75], [2.65, 2.03, 30.75], [2.67, 2.03, 28.44], [-3.13, 8.01, 28.34], [-3.13, 8.01, 25.82], [2.63, 2.04, 26.18], [-4.47, 3.29, 37.55], [3.99, 6.75, 37.76], [-2.25, 3.6, 35.34], [-4.47, 3.29, 35.38], [-4.47, 3.29, 33.06], [-4.92, 5.49, 33.06], [-2.24, 3.61, 30.75], [-4.47, 3.29, 30.75], [-4.47, 3.3, 28.47], [-2.24, 3.61, 28.38], [-2.23, 3.61, 26.1], [-4.43, 3.29, 26.21], [1.76, 6.44, 37.55], [2.21, 4.23, 37.76], [3.99, 6.75, 35.34], [1.76, 6.44, 35.38], [1.76, 6.44, 33.06], [1.32, 8.64, 33.06], [3.99, 6.75, 30.75], [1.76, 6.44, 30.75], [1.78, 6.45, 28.47], [3.99, 6.75, 28.39], [3.98, 6.78, 26.12], [1.75, 6.46, 26.17], [-0.02, 3.92, 37.55], [0.43, 1.72, 37.76], [2.21, 4.23, 35.34], [-0.02, 3.92, 35.38], [-0.02, 3.92, 33.06], [-0.46, 6.12, 33.06], [2.21, 4.24, 30.75], [-0.02, 3.92, 30.75], [-0.01, 3.91, 28.47], [2.21, 4.24, 28.36], [2.21, 4.23, 26.05], [-0.02, 3.91, 26.23], [-7.14, 5.18, 37.55], [1.32, 8.64, 37.76], [-4.92, 5.49, 35.34], [-7.14, 5.18, 35.38], [-7.14, 5.18, 33.06], [0.43, 1.72, 33.06], [-4.92, 5.49, 30.75], [-7.14, 5.18, 30.75], [-7.15, 5.18, 28.45], [-4.92, 5.5, 28.35], [-4.91, 5.51, 26.01], [-7.13, 5.17, 26.28], [-0.91, 8.33, 37.55], [-0.46, 6.12, 37.76], [1.32, 8.64, 35.34], [-0.91, 8.33, 35.38], [-0.91, 8.33, 33.06], [6.66, 4.87, 33.06], [1.32, 8.64, 30.75], [-0.91, 8.33, 30.75], [-0.93, 8.35, 28.45], [1.31, 8.64, 28.35], [1.34, 8.68, 26.04], [-0.89, 8.31, 26.18], [-2.69, 5.81, 37.55], [-2.24, 3.6, 37.76], [-0.47, 6.12, 35.34], [-2.69, 5.81, 35.38], [-2.69, 5.81, 33.06], [-3.14, 8.01, 33.06], [-0.46, 6.12, 30.75], [-2.69, 5.81, 30.75], [-2.71, 5.83, 28.46], [-0.46, 6.13, 28.36], [-0.47, 6.13, 26.21], [-2.65, 5.82, 26.25]], "largest_force_eV_per_A": 0.042}, "run_times": ["structure search with the learned potential PET-MAD and D3 (180 atoms): 288 s on 16 vCPUs (AMD EPYC).", "r²SCAN+rVV10 potentials and edges of a bulk crystal in our DFT code (2 atoms): 4 s on 16 vCPUs (AMD EPYC).", "HSE06 band edges of a bulk crystal in our DFT code (2 atoms): 6 s on 16 vCPUs (AMD EPYC).", "r²SCAN+rVV10 relaxation of a slab in our DFT code, 3 runs (72 to 180 atoms): 37 to 579 s each on 16 vCPUs (AMD EPYC, Intel Xeon).", "r²SCAN+rVV10 single point of a slab in our DFT code, 3 runs (72 to 180 atoms): 57 to 468 s each on 16 vCPUs (AMD EPYC, Intel Xeon)."]}